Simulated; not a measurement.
{"material": "Fdd2 PtF₄(110) on I4/m Ga₂Te₅(100)", "family": "junctions of semiconductors and insulators", "design": {"substrate": "Ga2Te5", "film": "PtF4", "fit": 1}, "method": "One abrupt interface between two stoichiometric slabs in vacuum, at 0 K, with the film strained to the substrate. Indices are on the axes of each space group's standard setting. Each crystal was relaxed beforehand in r²SCAN+rVV10 in VASP. The learned potential PET-MAD ranked its faces and endings, and with D3 chose the arrangement, and but for magnetic metals and some other magnets set the film's thinning and inner displacements and each slab's far face, which DFT holds as they are. r²SCAN+rVV10 in our DFT code (PAW, 480 eV, dipole correction) relaxed up to 6 Å on each side of the interface, and the same atoms of each slab alone, for up to three pairs of endings. The values are those of the pair with the highest work of separation less the cost of its two cuts, which is the potential's less what the bare slabs gain in DFT. Band edges are those of the unstrained bulk crystals in HSE06, plus any spin–orbit shift from r²SCAN in VASP, lined up by the atoms' potentials in each slab's middle, and followed to the interface along any field there.", "check_against_measurements": {"summary": "The valence offsets were compared with published measurements on 103 pairs, whatever face was measured, and the conduction offsets on 40, many of them derived from measured gaps. They were 0.91 and 0.93 eV off (root mean square). Half of the valence offsets were within 0.38 eV, but 19 missed by over 1 eV, and the worst by 3.9 eV. Sorted afterwards, those with a face that is said to be made neutral by a partly filled plane, or with a warning of a field, did no better than predicting no change, and those with a gap of over 6 eV were about 1.2 eV off. The work and the dipole are unchecked. About a fifth of the library was added after this comparison: most of its magnets, ordered alloys and semimetals, every crystal of over 24 atoms, and those with Pr, Nd or a noble gas.", "properties": {"valence offset": {"bar": "missed, with a mean error in a change of 0.92 eV, against a bar of 0.35 and 1.76 for predicting no change", "least_change_taken_as_resolved": "0.95 eV"}, "conduction offset": {"bar": "missed, with a mean error in a change of 0.70 eV, against a bar of 0.35 and 1.42 for predicting no change", "least_change_taken_as_resolved": "0.95 eV"}}}, "warnings": ["Nothing tests how far the two crystals would react in time, or whether this interface could be grown. Other faces, endings or oxygen contents can give very different values."], "caution": "Some of these results are doubtful; see the notes after them.", "substrate": {"formula": "Ga2Te5", "space_group": "I4/m", "lattice_lengths_A": [8.016, 8.016, 6.861], "face": "(100)", "cells_in_the_ending": 1, "outer_planes_before_relaxing": "Te₂, Ga₂Te at 1.5 Å, Te₂ at 2.9 Å", "on_the_relaxed_bare_face": "each element's outermost atom lies at a depth of 0.0 Å for Te and 1.4 Å for Ga", "hse06_gap_eV": 1.5, "r2scan_rvv10_gap_without_spin_orbit_coupling_eV": 1.18, "spin_orbit_coupling_included": true, "bare_ionisation_energy_eV": 5.89, "bare_electron_affinity_eV": 4.4}, "film": {"formula": "PtF4", "space_group": "Fdd2", "lattice_lengths_A": [9.236, 9.595, 5.534], "face": "(110)", "cells_in_the_ending": 1, "outer_planes_before_relaxing": "F, F at 0.6 Å, Pt₂F₂ at 1.8 Å, F₂ at 2.2 Å (the cut goes through a plane of F₂, and leaves it partly filled, with F)", "on_the_relaxed_bare_face": "each element's outermost atom lies at a depth of 0.0 Å for F and 1.9 Å for Pt", "note": "The lattice lengths are the unstrained crystal's, and the bare levels the strained film's.", "hse06_gap_eV": 3.3, "r2scan_rvv10_gap_without_spin_orbit_coupling_eV": 1.82, "spin_orbit_coupling_included": true, "bare_ionisation_energy_eV": 10.0, "bare_electron_affinity_eV": 6.7}, "fit": "3 cells of PtF₄(110) on 2 of Ga₂Te₅(100), with [1-10] along [001], in 110.0 Å² and 264 atoms; the film is strained by +3.0% and −3.4% in the plane and +0.7% along its normal", "values": {"valence_offset_eV": -1.03, "conduction_offset_eV": 0.78, "work_of_separation_J_per_m2": 1.36, "shortest_distance_across_A": 1.89, "interface_dipole_eV": 3.08, "alignment": "straddling (type I), with the lower conduction edge in Ga₂Te₅ and the higher valence edge in Ga₂Te₅"}, "standard_errors": {}, "definitions": {"valence_offset_eV": "The film's valence edge less the substrate's.", "conduction_offset_eV": "The film's conduction edge less the substrate's.", "work_of_separation_J_per_m2": "The energy to part the interface into two relaxed slabs, with the film still strained.", "shortest_distance_across_A": "The shortest distance between an atom of the substrate and one of the film.", "interface_dipole_eV": "How far joining raises the film's levels against the substrate's, from where a common vacuum level puts them."}, "search": ["the learned potential PET-MAD, with D3's dispersion, relaxed 32 placings, and has a work of separation of 1.27 J/m² for this one", "Ga₂Te₅ ends, before relaxing and in one cell of its face, in Te₂, Ga₂Te at 1.5 Å, Te₂ at 2.9 Å", "PtF₄ ends, before relaxing and in one cell of its face, in F, F at 0.6 Å, Pt₂F₂ at 1.8 Å, F₂ at 2.2 Å (the cut goes through a plane of F₂, and leaves it partly filled, with F)"], "other_endings": [], "bonding": "shortest distance across 1.89 Å (F–Ga, the film's atom first); contacts within 1.17 times their covalent radii and 0.7 Å of both atoms' shortest: F–Ga 3.6 per nm² at 1.89–2.00 Å, Pt–Te 2.7 per nm² at 2.56–2.65 Å", "structure": {"cell_A": [[6.861, 0.0, 0.0], [0.0, 16.032, 0.0], [0.0, 0.0, 57.6]], "symbols": "Te Te Ga Ga Te Te Te Te Te Ga Ga Te Te Te Te Te Ga Ga Te Te Te Te Te Ga Ga Te Te Te Te Te Ga Ga Te Te Te Te Te Ga Ga Te Te Te Te Te Ga Ga Te Te Te Te Te Ga Ga Te Te Te Te Te Ga Ga Te Te Te Te Te Ga Ga Te Te Te Te Te Ga Ga Te Te Te Te Te Ga Ga Te Te Te F F F F Pt Pt F F F F F F F F Pt Pt F F F F F F F F Pt Pt F F F F F F F F Pt Pt F F F F F F F F Pt Pt F F F F F F F F Pt Pt F F F F F F F F Pt Pt F F F F F F F F Pt Pt F F F F F F F F Pt Pt F F F F F F F F Pt Pt F F F F F F F F Pt Pt F F F F F F F F Pt Pt F F F F F F F F Pt Pt F F F F F F F F Pt Pt F F F F F F F F Pt Pt F F F F F F F F Pt Pt F F F F F F F F Pt Pt F F F F F F F F Pt Pt F F F F", "substrate_atoms": 84, "positions_from_the_learned_potential_A": [[3.43, 1.29, 6.95], [6.86, 6.47, 6.87], [1.67, 15.85, 8.28], [5.19, 15.85, 8.28], [3.43, 3.82, 8.56], [6.86, 1.38, 9.66], [3.43, 6.61, 9.88], [6.86, 5.33, 10.83], [3.43, 2.45, 10.97], [5.15, 4.01, 12.31], [1.72, 4.01, 12.31], [0.0, 0.0, 12.31], [3.43, 5.49, 13.68], [0.0, 2.64, 13.8], [3.43, 1.36, 14.84], [0.0, 6.53, 14.96], [1.72, 0.0, 16.32], [5.15, 0.0, 16.32], [3.43, 4.01, 16.32], [0.0, 1.48, 17.69], [3.43, 6.65, 17.81], [0.0, 5.37, 18.85], [3.43, 2.52, 18.97], [5.15, 4.01, 20.33], [1.72, 4.01, 20.33], [0.0, 0.0, 20.33], [3.43, 5.49, 21.69], [0.0, 2.64, 21.82], [3.43, 1.36, 22.85], [0.0, 6.53, 22.97], [1.72, 0.0, 24.34], [5.15, 0.0, 24.34], [3.43, 4.01, 24.34], [6.83, 1.42, 25.79], [3.42, 6.68, 25.81], [0.14, 5.06, 27.12], [3.26, 2.75, 27.21], [4.81, 4.61, 28.46], [1.27, 4.82, 29.49], [6.84, 15.64, 27.97], [3.3, 6.27, 29.63], [4.97, 2.15, 29.33], [3.43, 9.3, 6.95], [6.86, 14.49, 6.87], [1.67, 7.83, 8.28], [5.19, 7.83, 8.28], [3.43, 11.84, 8.56], [6.86, 9.4, 9.66], [3.43, 14.63, 9.88], [6.86, 13.35, 10.83], [3.43, 10.47, 10.97], [5.15, 12.02, 12.31], [1.72, 12.02, 12.31], [0.0, 8.02, 12.31], [3.43, 13.51, 13.68], [0.0, 10.66, 13.8], [3.43, 9.38, 14.84], [0.0, 14.55, 14.96], [1.72, 8.02, 16.32], [5.15, 8.02, 16.32], [3.43, 12.02, 16.32], [0.0, 9.5, 17.69], [3.43, 14.67, 17.81], [0.0, 13.39, 18.85], [3.43, 10.54, 18.97], [5.15, 12.02, 20.33], [1.72, 12.02, 20.33], [0.0, 8.02, 20.33], [3.43, 13.51, 21.69], [0.0, 10.66, 21.82], [3.43, 9.38, 22.85], [0.0, 14.55, 22.97], [1.72, 8.02, 24.34], [5.15, 8.02, 24.34], [3.43, 12.02, 24.34], [6.85, 9.67, 25.51], [3.41, 14.69, 25.84], [6.85, 13.22, 26.65], [3.51, 10.52, 26.92], [5.02, 11.75, 28.73], [1.88, 12.2, 28.25], [0.09, 8.39, 27.97], [3.58, 13.76, 29.62], [0.34, 10.63, 29.61], [2.95, 0.23, 50.73], [6.75, 15.72, 50.56], [4.59, 1.52, 49.05], [4.65, 14.91, 49.09], [6.61, 15.03, 48.86], [3.19, 0.28, 48.87], [1.71, 14.92, 48.68], [1.8, 1.53, 48.69], [6.38, 0.04, 47.3], [6.49, 13.6, 47.36], [3.49, 0.22, 46.87], [3.53, 13.58, 46.79], [1.31, 14.86, 45.64], [1.38, 1.53, 45.69], [3.34, 1.62, 45.43], [6.77, 13.62, 45.43], [5.3, 1.52, 45.21], [5.39, 14.86, 45.14], [3.18, 13.52, 44.0], [3.13, 0.16, 44.02], [0.24, 13.53, 43.49], [0.3, 0.17, 43.48], [4.88, 1.48, 42.33], [4.94, 14.86, 42.33], [0.04, 14.98, 42.08], [3.48, 0.24, 42.08], [2.0, 14.89, 41.82], [2.1, 1.47, 41.8], [6.74, 0.16, 40.66], [6.69, 13.52, 40.67], [3.8, 0.17, 40.14], [3.86, 13.53, 40.13], [1.58, 14.84, 38.98], [1.64, 1.5, 38.98], [3.6, 1.62, 38.73], [0.18, 13.6, 38.73], [5.56, 1.53, 38.47], [5.67, 14.83, 38.45], [3.44, 13.52, 37.31], [3.39, 0.16, 37.32], [0.5, 13.53, 36.79], [0.56, 0.17, 36.79], [5.14, 1.53, 35.6], [5.24, 14.88, 35.62], [0.34, 14.97, 35.38], [3.77, 0.27, 35.38], [2.3, 14.89, 35.14], [2.41, 1.53, 35.1], [0.23, 0.17, 33.97], [0.18, 13.56, 33.89], [4.1, 0.23, 33.48], [3.66, 13.57, 33.13], [1.59, 14.98, 31.84], [2.35, 1.61, 31.93], [4.27, 1.52, 31.76], [0.26, 13.64, 31.92], [6.29, 1.39, 31.67], [5.72, 14.88, 31.81], [3.83, 10.92, 30.27], [0.25, 13.63, 29.96], [2.95, 5.58, 50.73], [6.75, 5.03, 50.56], [4.59, 6.86, 49.05], [4.65, 4.22, 49.09], [6.61, 4.34, 48.86], [3.19, 5.63, 48.87], [1.71, 4.23, 48.68], [1.8, 6.88, 48.69], [6.38, 5.38, 47.3], [6.49, 2.91, 47.36], [3.49, 5.56, 46.87], [3.53, 2.89, 46.79], [1.31, 4.17, 45.64], [1.38, 6.87, 45.69], [3.34, 6.96, 45.43], [6.77, 2.93, 45.43], [5.3, 6.86, 45.21], [5.39, 4.17, 45.14], [3.18, 2.83, 44.0], [3.13, 5.51, 44.02], [0.24, 2.84, 43.49], [0.3, 5.52, 43.48], [4.88, 6.82, 42.33], [4.94, 4.17, 42.33], [0.04, 4.29, 42.08], [3.48, 5.58, 42.08], [2.0, 4.2, 41.82], [2.1, 6.81, 41.8], [6.74, 5.51, 40.66], [6.69, 2.84, 40.67], [3.8, 5.51, 40.14], [3.86, 2.84, 40.13], [1.58, 4.15, 38.98], [1.64, 6.84, 38.98], [3.6, 6.96, 38.73], [0.18, 2.91, 38.73], [5.56, 6.87, 38.47], [5.67, 4.14, 38.45], [3.44, 2.83, 37.31], [3.39, 5.51, 37.32], [0.5, 2.84, 36.79], [0.56, 5.52, 36.79], [5.16, 6.73, 35.71], [5.21, 4.15, 35.6], [0.31, 4.27, 35.38], [3.73, 5.54, 35.4], [2.27, 4.17, 35.1], [2.32, 6.79, 35.22], [0.08, 5.49, 33.94], [0.17, 2.87, 33.92], [3.99, 5.48, 33.43], [4.63, 3.06, 32.83], [1.88, 4.4, 32.03], [1.78, 6.84, 32.54], [3.71, 7.01, 32.16], [0.61, 2.98, 31.98], [5.65, 6.8, 31.89], [6.58, 5.04, 30.47], [3.83, 15.98, 30.6], [1.23, 2.96, 29.93], [2.95, 10.92, 50.73], [6.75, 10.38, 50.56], [4.59, 12.21, 49.05], [4.65, 9.56, 49.09], [6.61, 9.68, 48.86], [3.19, 10.97, 48.87], [1.71, 9.58, 48.68], [1.8, 12.22, 48.69], [6.38, 10.73, 47.3], [6.49, 8.26, 47.36], [3.49, 10.91, 46.87], [3.53, 8.24, 46.79], [1.31, 9.51, 45.64], [1.38, 12.21, 45.69], [3.34, 12.31, 45.43], [6.77, 8.28, 45.43], [5.3, 12.21, 45.21], [5.39, 9.51, 45.14], [3.18, 8.18, 44.0], [3.13, 10.85, 44.02], [0.24, 8.18, 43.49], [0.3, 10.86, 43.48], [4.88, 12.16, 42.33], [4.94, 9.51, 42.33], [0.04, 9.63, 42.08], [3.48, 10.92, 42.08], [2.0, 9.54, 41.82], [2.1, 12.16, 41.8], [6.74, 10.85, 40.66], [6.69, 8.18, 40.67], [3.8, 10.85, 40.14], [3.86, 8.19, 40.13], [1.58, 9.49, 38.98], [1.64, 12.18, 38.98], [3.6, 12.3, 38.73], [0.18, 8.25, 38.73], [5.56, 12.21, 38.47], [5.67, 9.49, 38.45], [3.44, 8.18, 37.31], [3.39, 10.85, 37.32], [0.5, 8.18, 36.79], [0.56, 10.86, 36.79], [4.99, 12.21, 35.56], [5.16, 9.57, 35.7], [0.24, 9.64, 35.42], [3.65, 10.93, 35.36], [2.19, 9.5, 35.14], [2.24, 12.16, 35.11], [6.83, 10.89, 34.03], [6.78, 8.19, 34.08], [3.87, 10.86, 33.42], [4.03, 8.11, 33.74], [1.6, 9.48, 32.36], [1.69, 12.19, 31.88], [3.69, 12.27, 31.79], [0.28, 8.14, 32.18], [5.68, 12.18, 31.85], [5.79, 9.4, 31.78], [3.51, 8.53, 30.99], [0.71, 7.77, 30.31]], "relaxed_positions_A": [[3.43, 1.29, 6.95], [6.86, 6.47, 6.87], [1.67, 15.85, 8.28], [5.19, 15.85, 8.28], [3.43, 3.82, 8.56], [6.86, 1.38, 9.66], [3.43, 6.61, 9.88], [6.86, 5.33, 10.83], [3.43, 2.45, 10.97], [5.15, 4.01, 12.31], [1.72, 4.01, 12.31], [0.0, 0.0, 12.31], [3.43, 5.49, 13.68], [0.0, 2.64, 13.8], [3.43, 1.36, 14.84], [0.0, 6.53, 14.96], [1.72, 0.0, 16.32], [5.15, 0.0, 16.32], [3.43, 4.01, 16.32], [0.0, 1.48, 17.69], [3.43, 6.65, 17.81], [0.0, 5.37, 18.85], [3.43, 2.52, 18.97], [5.15, 4.01, 20.33], [1.72, 4.01, 20.33], [0.0, 0.0, 20.33], [3.43, 5.49, 21.69], [0.0, 2.64, 21.82], [3.43, 1.36, 22.85], [0.0, 6.53, 22.97], [1.72, 0.0, 24.34], [5.15, 0.0, 24.34], [3.43, 4.01, 24.34], [6.84, 1.4, 25.81], [3.43, 6.66, 25.81], [0.1, 5.22, 27.05], [3.0, 2.57, 27.17], [5.2, 4.94, 28.9], [1.37, 4.89, 29.57], [6.81, 15.69, 27.98], [3.34, 6.55, 29.54], [4.97, 2.37, 29.11], [3.43, 9.3, 6.95], [6.86, 14.49, 6.87], [1.67, 7.83, 8.28], [5.19, 7.83, 8.28], [3.43, 11.84, 8.56], [6.86, 9.4, 9.66], [3.43, 14.63, 9.88], [6.86, 13.35, 10.83], [3.43, 10.47, 10.97], [5.15, 12.02, 12.31], [1.72, 12.02, 12.31], [0.0, 8.02, 12.31], [3.43, 13.51, 13.68], [0.0, 10.66, 13.8], [3.43, 9.38, 14.84], [0.0, 14.55, 14.96], [1.72, 8.02, 16.32], [5.15, 8.02, 16.32], [3.43, 12.02, 16.32], [0.0, 9.5, 17.69], [3.43, 14.67, 17.81], [0.0, 13.39, 18.85], [3.43, 10.54, 18.97], [5.15, 12.02, 20.33], [1.72, 12.02, 20.33], [0.0, 8.02, 20.33], [3.43, 13.51, 21.69], [0.0, 10.66, 21.82], [3.43, 9.38, 22.85], [0.0, 14.55, 22.97], [1.72, 8.02, 24.34], [5.15, 8.02, 24.34], [3.43, 12.02, 24.34], [6.85, 9.67, 25.5], [3.43, 14.68, 25.83], [6.86, 13.29, 26.63], [3.47, 10.5, 26.9], [5.0, 11.87, 28.59], [1.86, 12.19, 28.2], [0.1, 8.41, 27.98], [3.5, 13.86, 29.48], [0.25, 10.71, 29.58], [2.87, 0.46, 50.6], [6.67, 15.95, 50.43], [4.51, 1.75, 48.91], [4.57, 15.14, 48.96], [6.53, 15.26, 48.73], [3.11, 0.51, 48.74], [1.63, 15.15, 48.55], [1.72, 1.76, 48.56], [6.3, 0.27, 47.17], [6.41, 13.83, 47.23], [3.41, 0.45, 46.74], [3.45, 13.81, 46.66], [1.23, 15.08, 45.51], [1.3, 1.75, 45.55], [3.26, 1.84, 45.3], [6.69, 13.85, 45.29], [5.22, 1.75, 45.08], [5.31, 15.09, 45.01], [3.1, 13.75, 43.87], [3.05, 0.39, 43.89], [0.16, 13.75, 43.36], [0.22, 0.4, 43.35], [4.8, 1.7, 42.19], [4.86, 15.08, 42.2], [-0.04, 15.2, 41.95], [3.4, 0.46, 41.95], [1.92, 15.11, 41.68], [2.02, 1.7, 41.67], [6.66, 0.39, 40.52], [6.61, 13.75, 40.54], [3.72, 0.39, 40.01], [3.78, 13.76, 40.0], [1.5, 15.06, 38.84], [1.56, 1.72, 38.85], [3.52, 1.84, 38.6], [0.1, 13.82, 38.6], [5.48, 1.75, 38.33], [5.59, 15.06, 38.32], [3.36, 13.75, 37.17], [3.31, 0.39, 37.19], [0.42, 13.75, 36.66], [0.48, 0.4, 36.65], [5.07, 1.74, 35.4], [5.17, 15.11, 35.44], [0.29, 15.2, 35.25], [3.69, 0.49, 35.22], [2.24, 15.09, 35.02], [2.31, 1.73, 34.96], [0.18, 0.39, 33.84], [0.17, 13.73, 33.85], [3.96, 0.48, 33.29], [3.58, 13.74, 33.06], [1.59, 15.07, 31.77], [2.35, 1.73, 31.23], [4.24, 1.68, 31.47], [0.23, 13.78, 31.88], [6.21, 1.49, 31.82], [5.67, 14.98, 31.84], [3.85, 11.06, 30.22], [0.19, 13.76, 29.93], [2.87, 5.8, 50.6], [6.67, 5.26, 50.43], [4.51, 7.09, 48.91], [4.57, 4.45, 48.96], [6.53, 4.57, 48.73], [3.11, 5.85, 48.74], [1.63, 4.46, 48.55], [1.72, 7.11, 48.56], [6.3, 5.61, 47.17], [6.41, 3.14, 47.23], [3.41, 5.79, 46.74], [3.45, 3.12, 46.66], [1.23, 4.39, 45.51], [1.3, 7.1, 45.55], [3.26, 7.19, 45.3], [6.69, 3.16, 45.29], [5.22, 7.09, 45.08], [5.31, 4.4, 45.01], [3.1, 3.06, 43.87], [3.05, 5.74, 43.89], [0.16, 3.07, 43.36], [0.22, 5.74, 43.35], [4.8, 7.05, 42.19], [4.86, 4.39, 42.2], [-0.04, 4.52, 41.95], [3.4, 5.81, 41.95], [1.92, 4.43, 41.68], [2.02, 7.04, 41.67], [6.66, 5.73, 40.52], [6.61, 3.06, 40.54], [3.72, 5.74, 40.01], [3.78, 3.07, 40.0], [1.5, 4.38, 38.84], [1.56, 7.07, 38.85], [3.52, 7.19, 38.6], [0.1, 3.14, 38.6], [5.48, 7.1, 38.33], [5.59, 4.37, 38.32], [3.36, 3.06, 37.17], [3.31, 5.74, 37.19], [0.42, 3.07, 36.66], [0.48, 5.74, 36.65], [5.08, 6.94, 35.6], [5.12, 4.36, 35.47], [0.23, 4.5, 35.24], [3.65, 5.76, 35.27], [2.18, 4.39, 34.94], [2.24, 6.98, 35.09], [0.02, 5.69, 33.8], [0.06, 3.1, 33.8], [3.92, 5.64, 33.31], [4.36, 3.33, 32.43], [1.69, 4.64, 31.53], [1.79, 7.01, 32.49], [3.71, 7.21, 32.07], [0.46, 3.11, 31.84], [5.67, 6.98, 31.85], [6.52, 5.44, 30.18], [4.05, 16.07, 30.4], [0.83, 3.09, 29.8], [2.87, 11.15, 50.6], [6.67, 10.61, 50.43], [4.51, 12.44, 48.91], [4.57, 9.79, 48.96], [6.53, 9.91, 48.73], [3.11, 11.2, 48.74], [1.63, 9.81, 48.55], [1.72, 12.45, 48.56], [6.3, 10.95, 47.17], [6.41, 8.49, 47.23], [3.41, 11.14, 46.74], [3.45, 8.46, 46.66], [1.23, 9.74, 45.51], [1.3, 12.44, 45.55], [3.26, 12.53, 45.3], [6.69, 8.5, 45.29], [5.22, 12.43, 45.08], [5.31, 9.74, 45.01], [3.1, 8.41, 43.87], [3.05, 11.08, 43.89], [0.16, 8.41, 43.36], [0.22, 11.09, 43.35], [4.8, 12.39, 42.19], [4.86, 9.74, 42.2], [-0.04, 9.86, 41.95], [3.4, 11.15, 41.95], [1.92, 9.77, 41.68], [2.02, 12.39, 41.67], [6.66, 11.08, 40.52], [6.61, 8.41, 40.54], [3.72, 11.08, 40.01], [3.78, 8.42, 40.0], [1.5, 9.72, 38.84], [1.56, 12.41, 38.85], [3.52, 12.53, 38.6], [0.1, 8.48, 38.6], [5.48, 12.44, 38.33], [5.59, 9.71, 38.32], [3.36, 8.41, 37.17], [3.31, 11.08, 37.19], [0.42, 8.41, 36.66], [0.48, 11.09, 36.65], [4.96, 12.41, 35.38], [5.08, 9.78, 35.57], [0.17, 9.86, 35.3], [3.59, 11.14, 35.23], [2.13, 9.71, 35.06], [2.19, 12.35, 34.95], [6.81, 11.08, 33.89], [6.71, 8.36, 34.04], [3.84, 11.03, 33.3], [4.01, 8.25, 33.67], [1.64, 9.6, 32.38], [1.69, 12.33, 31.78], [3.67, 12.46, 31.69], [0.3, 8.3, 32.16], [5.65, 12.34, 31.78], [5.78, 9.54, 31.84], [3.56, 8.76, 30.96], [0.79, 7.93, 30.31]], "largest_force_eV_per_A": 0.167}, "notes_on_the_results": {"warnings": ["The slab of PtF₄ carries a field, by which its levels are put 0.22 eV lower at the interface than in its middle. The values are less sure for that.", "Alone, the slab of PtF₄ has states deep in its gap, as a face that isn't fully reconstructed does. Its bare levels, the dipole and the work may therefore be far from a real surface's, and so may the line-up where the crystals hardly bond.", "The joined cell has rearranged, moving an atom of Te in Ga₂Te₅ by 2.0 Å and an atom of F in PtF₄ by 3.0 Å, and another search could end elsewhere.", "The crystals have begun to react or mix, and the values include that. These atoms have lost at least half of their shortest bonds to their own crystal, and are bonded to the other: 1 Ga of Ga₂Te₅ (from Te to F) and 1 F of PtF₄ (from Pt to Ga)."]}, "run_times": ["structure search with the learned potential PET-MAD and D3 (264 atoms): 974 s on 16 vCPUs (AMD EPYC).", "r²SCAN+rVV10 potentials and edges of a bulk crystal in our DFT code, 2 runs (7 to 10 atoms): 7 to 12 s each on 16 vCPUs (AMD EPYC, Intel Xeon).", "HSE06 band edges of a bulk crystal in our DFT code, 2 runs (7 to 10 atoms): 8 to 19 s each on 16 vCPUs (AMD EPYC).", "r²SCAN+rVV10 relaxation of a slab in our DFT code, 3 runs (84 to 264 atoms): 118 to 3,849 s each on 16 vCPUs (Intel Xeon).", "r²SCAN+rVV10 single point of a slab in our DFT code (264 atoms): 486 s on 60 vCPUs (Intel Xeon).", "r²SCAN+rVV10 single point of a slab in our DFT code, 2 runs (84 to 180 atoms): 161 to 345 s each on 16 vCPUs (Intel Xeon)."]}